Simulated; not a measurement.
{"reaction": "Co(acac)2 + O → Co(CH3C(O)CHC(CH2)O)(acac) + OH", "what": "Abstraction in the gas: O takes H from C.", "abbreviations": {"acac": "acetylacetonate, C5H7O2"}, "about": "One reaction of two uncharged molecules in the gas. The first is a precursor for atomic layer or chemical vapour deposition, a fragment of one or the product of its earlier exchanges, and the other a co-reactant, etchant, by-product or radical that it may meet. Such reactions run where doses overlap, and are only analogues of those on a surface. The reaction was listed by rule, so the same pair may react faster in another way, and its molecules may never have been made. Each is taken as a monomer, though some, such as BH3 and many of Al's, dimerise. Formulas show which atoms are joined, and no multiple bonds.", "method": {"program": "PySCF 2.15.1, in Gaussian basis sets with density fitting. Elements beyond Kr have scalar-relativistic core potentials, and lighter ones no relativity.", "search": "The learned potential OrbMol-v2 searched each molecule's shapes, conformers and spins. It sought the path from random guesses with the bonds half made, and by drawing the free molecules together, and followed each saddle down on both sides. Isomers of one complex are taken to interconvert freely.", "structures": "The lowest few forms of each molecule and the lowest path's saddles were relaxed in ωB97X-D3(BJ), in def2-TZVP with def2-SVP on C and H. So were that path's intermediates, and the reactants' complex and the deepest one where the potential binds them by over 34 kJ/mol, in one whole spin. That functional also gave the harmonic vibrations (by finite differences), the dipoles, the Mayer bond orders and the Hirshfeld charges, whose free atoms are spherical, spin-restricted Hartree–Fock ones.", "energies": "Single points on those structures in def2-TZVPD, with no counterpoise correction. ωB97M-V is the main method, and each molecule has the spin that is lowest in it. Open shells are unrestricted, and so is a singlet saddle, pair's complex or molecule with a partly filled d shell, where ωB97X-D3(BJ) finds that lower. Those states were tested for stability only in that functional, from which the others start. The d⁰ molecules of Cr, Ru and Os were tested too, unless a doubt says otherwise, but are taken as open shells only where all four functionals prefer that by 8 kJ/mol or more, since exact exchange favours it. Other singlet molecules are restricted and untested. r²SCAN has no exact exchange, and usually puts barriers too low. Spin–orbit coupling is left out, but for the levels of free O, OH and halogen atoms, which are from separate first-order PBE0 runs in our DFT code.", "thermal_terms": "Ideal gases at 1 bar, of rigid rotors with unscaled harmonic vibrations, each in one conformer. The entropy of modes under about 100 cm⁻¹ is damped by Grimme's formula. All the methods share these terms.", "rates": "Transition-state theory from the free reactants over each saddle, with Eckart's tunnelling. That is in series with their meeting, as hard spheres 5 Å across, and with the products' parting, by detailed balance with such a meeting (or for a single product, with its falling apart at kT/h). They're forward rates, in the limit of high pressure, with any complex in a steady state. An error of 10 kJ/mol changes one eightfold at 300 °C. The shared entropies' error can be tenfold too, and isn't in the spread."}, "known_errors": ["Against measurements on small molecules, ωB97M-V missed three of our five marks. Its reaction enthalpies are off by 7 kJ/mol on average (8%) in 27 cases with no transition metal, which passed, and by 20 (24%) in 14 with one, which missed. Its 16 rates of abstraction are off threefold on average, which passed. Its 12 other rates are off twentyfold, and their changes between like cases by 106%, which missed. The worst are its only two of transition metals: Ti(NMe2)4 with NH3 is ten million times too slow, for no known reason, and Fe(CO)4 with H2, which changes spin, 20,000 times too fast. Its 20 activation energies are off by 7 kJ/mol (42%), which missed. In that order CCSD(T), which lacks that Ti case, is off by 6%, 16%, elevenfold, eightfold and 21%. Four more cases have no calculated rate. Nearly all the rates are of silanes and germanes, and none is of Mo, W, Ru, Rh or Ir, nor of an exchange between centres, a silylation, an addition to an oxo or a transfer of O.", "In 47 random cases with a rate, most of them small, a separate search from other random starts gave one over ten times higher in 1 (2%), by 300,000 times, and over ten times lower in 2.", "DFT refines only the potential's lowest saddle for a stage, unless that fails. "], "molecules": {"Co(acac)2": {"spin": "quartet", "reacting_bonds": ["C–H 1.10 Å, order 0.95"], "charges_e": ["Co +0.43", "C -0.12"], "dipole_D": 0.01, "symmetry_number": 4}, "O": {"spin": "triplet", "dipole_D": 0.0, "symmetry_number": 1}, "Co(CH3C(O)CHC(CH2)O)(acac)": {"spin": "quintet", "charges_e": ["Co +0.42"], "dipole_D": 0.53, "symmetry_number": 1}, "OH": {"spin": "doublet", "reacting_bonds": ["O–H 0.98 Å, order 0.99"], "charges_e": ["O -0.17"], "dipole_D": 1.75, "symmetry_number": 1}}, "reaction_enthalpy_at_298_K_kJ_mol": {"ωB97M-V": -35.7, "PW6B95-D3(BJ)": -40.3, "PBE0-D3(BJ)": -45.4, "r²SCAN-D4": -67.8, "range": "32.1 kJ/mol, 68% of their mean size", "signs": "agree"}, "of_which_zero_point_kJ_mol": -12.7, "reaction_entropy_at_298_K_J_mol_K": 26.3, "ωB97M-V_reaction_free_energy_at_1_bar_kJ_mol": {"100 °C": -45.8, "200 °C": -49.0, "300 °C": -52.3, "400 °C": -55.8}, "paths": [{"whole_spin": "quartet", "tries": 312, "path": "The lowest found. A lower one may exist.", "stages": [{"saddle_between": "the reactants' complex and the products' complex, by descents on the potential, whose saddle is like this one", "imaginary_mode_cm-1": "2185i", "enthalpy_over_the_free_reactants_at_298_K_kJ_mol": {"ωB97M-V": 9.5, "PW6B95-D3(BJ)": -13.7, "PBE0-D3(BJ)": -16.2, "r²SCAN-D4": -133.3, "range": "142.8 kJ/mol, 331% of their mean size", "signs": "differ"}, "of_which_zero_point_kJ_mol": -7.0, "entropy_at_298_K_J_mol_K": -155.8, "parting": ["C–H 1.32 Å, order 0.55"], "forming": ["O–H 1.25 Å, order 0.43"], "other_bonds_between_the_two": ["Co–O 1.75 Å, order 1.11"], "charge_on_the_first_reactants_atoms_e": 0.26, "spin_on_them": 2.32, "structure_Å": "Co 0.00 0.00 0.00; C 4.07 -1.30 0.49; H 4.31 -1.34 -0.58; H 4.61 -0.45 0.93; H 4.42 -2.22 0.99; C 2.60 -1.07 0.70; O 2.04 -0.25 -0.08; C 1.88 -1.82 1.68; H 2.28 -2.78 2.01; C 0.59 -1.42 2.02; C -0.51 -2.36 2.24; H -0.92 -2.13 1.02; H -0.28 -3.43 2.32; H -1.34 -2.00 2.86; O 0.20 -0.19 1.86; C -0.37 4.17 -0.09; H -0.47 4.91 -0.89; H 0.53 4.38 0.51; H -1.24 4.24 0.59; C -0.29 2.76 -0.61; O -0.18 1.86 0.29; C -0.33 2.51 -1.99; H -0.43 3.36 -2.66; C -0.28 1.22 -2.54; C -0.35 1.03 -4.03; H 0.55 0.50 -4.37; H -1.21 0.38 -4.26; H -0.45 1.98 -4.57; O -0.16 0.14 -1.87; O -0.87 -1.52 -0.08"}]}, {"whole_spin": "sextet", "tries": 280, "path": "The lowest found. A lower one may exist.", "stages": [{"saddle_between": "the reactants' complex and the products' complex, by descents on the potential, whose saddle is like this one", "imaginary_mode_cm-1": "1564i", "enthalpy_over_the_free_reactants_at_298_K_kJ_mol": {"ωB97M-V": 19.7, "PW6B95-D3(BJ)": 7.7, "PBE0-D3(BJ)": -4.2, "r²SCAN-D4": -90.7, "range": "110.4 kJ/mol, 361% of their mean size", "signs": "differ"}, "of_which_zero_point_kJ_mol": -12.1, "entropy_at_298_K_J_mol_K": -129.3, "parting": ["C–H 1.35 Å, order 0.54"], "forming": ["O–H 1.31 Å, order 0.36"], "other_bonds_between_the_two": ["Co–O 1.69 Å, order 1.46"], "charge_on_the_first_reactants_atoms_e": 0.36, "spin_on_them": 4.31, "structure_Å": "Co 0.00 0.00 0.00; C 3.83 -2.18 0.38; H 4.52 -2.00 1.22; H 4.25 -1.76 -0.54; H 3.73 -3.27 0.28; C 2.49 -1.57 0.67; O 2.00 -0.76 -0.13; C 1.78 -2.00 1.86; H 2.15 -2.88 2.41; C 0.57 -1.29 2.33; C -0.58 -2.05 2.69; H -1.38 -1.51 3.21; H -0.45 -3.10 2.94; H -0.97 -1.85 1.41; O 0.53 -0.05 2.13; C -1.59 3.93 -0.07; H -2.44 3.68 0.59; H -1.92 4.61 -0.86; H -0.84 4.44 0.56; C -0.99 2.66 -0.60; O -0.57 1.84 0.28; C -0.93 2.45 -1.99; H -1.33 3.22 -2.65; C -0.32 1.32 -2.58; C -0.23 1.22 -4.09; H -0.67 2.10 -4.59; H -0.76 0.31 -4.41; H 0.82 1.12 -4.38; O 0.20 0.36 -1.94; O -1.05 -1.31 0.22"}], "lowest_complexes_found": [{"what": "the products' complex", "enthalpy_over_the_free_reactants_at_298_K_kJ_mol": {"ωB97M-V": -152.4, "PW6B95-D3(BJ)": -164.7, "PBE0-D3(BJ)": -173.5, "r²SCAN-D4": -242.1, "range": "89.7 kJ/mol, 49% of their mean size", "signs": "agree"}, "entropy_at_298_K_J_mol_K": -115.7, "parting": ["C–H 5.71 Å, order 0.00"], "forming": ["O–H 0.97 Å, order 0.96"], "other_bonds_between_the_two": ["Co–O 1.78 Å, order 1.09"], "charge_on_the_first_reactants_atoms_e": 0.36, "spin_on_them": 4.65}, {"what": "the reactants' complex", "enthalpy_over_the_free_reactants_at_298_K_kJ_mol": {"ωB97M-V": -85.4, "PW6B95-D3(BJ)": -100.4, "PBE0-D3(BJ)": -109.0, "r²SCAN-D4": -204.4, "range": "119.0 kJ/mol, 95% of their mean size", "signs": "agree"}, "entropy_at_298_K_J_mol_K": -118.9, "parting": ["C–H 1.10 Å, order 0.95"], "forming": ["O–H 4.54 Å, order 0.00"], "other_bonds_between_the_two": ["Co–O 1.74 Å, order 1.29"], "charge_on_the_first_reactants_atoms_e": 0.21, "spin_on_them": 3.68}]}], "rates": {"whole_spin": "sextet", "°C": [100, 200, 300, 400], "log10_rate_constant_cm3_per_molecule_and_s": {"ωB97M-V": [-15.2, -14.7, -14.3, -14.0], "PW6B95-D3(BJ)": [-13.7, -13.5, -13.2, -13.1], "PBE0-D3(BJ)": [-12.7, -12.6, -12.5, -12.4], "r²SCAN-D4": [-9.2, -9.2, -9.2, -9.1], "range": [6.0, 5.5, 5.1, 4.9]}, "ωB97M-V_log10_chance_per_collision": [-6.0, -5.5, -5.1, -4.8], "ωB97M-V_limited_at_300_°C_by": "a saddle", "ωB97M-V_tunnelling_factor_at_the_highest_saddle": [4.7, 2.6, 2.0, 1.6]}, "doubts": ["Some of these results are doubtful; see the notes after them."], "notes_on_the_results": {"doubts": ["At 100 °C and 1 bar a complex's free energy in ωB97M-V is 63 kJ/mol under both the free reactants' and the products'. So once collisions have cooled it the pair can be held there, and the products may come far more slowly than this rate, which counts only free reactants."]}, "run_times": ["search over shapes, conformers and spins, with the learned potential OrbMol-v2, 2 runs (28 to 29 atoms): 114 to 211 s each on 16 vCPUs (AMD EPYC, Intel Xeon).", "ωB97X-D3(BJ) relaxations and vibrations, and single points in four functionals, in PySCF, 2 runs (28 to 29 atoms): 11,269 to 13,476 s each on 16 vCPUs (AMD EPYC, Intel Xeon).", "ωB97X-D3(BJ) relaxations and vibrations, and single points in four functionals, in PySCF, 2 runs (1 to 2 atoms): 5 to 7 s each on 4 vCPUs (AMD EPYC).", "search over shapes, conformers and spins, with the learned potential OrbMol-v2 (2 atoms): 9 s on 4 vCPUs (Intel Xeon).", "search for a reaction's path, with the learned potential OrbMol-v2, 4 runs (30 atoms): 1,124 to 2,132 s each on 16 vCPUs (AMD EPYC).", "ωB97X-D3(BJ) saddle search and vibrations, and single points in four functionals, in PySCF, 2 runs (30 atoms): 12,132 to 13,226 s each on 16 vCPUs (AMD EPYC).", "ωB97X-D3(BJ) relaxation of a complex, its vibrations, and single points in four functionals, in PySCF, 2 runs (30 atoms): 13,245 to 16,918 s each on 16 vCPUs (AMD EPYC)."]}